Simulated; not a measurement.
{"reaction": "Sc(CF3)3 → Sc(CF3)2 + CF3", "what": "Loss of CF3 from tris(trifluoromethyl)scandium as a radical, in the gas", "ligands": {"CF3": "trifluoromethyl"}, "about": "Each species is calculated as one uncharged molecule in vacuum, in its lowest form found, whatever its form in a real solid, liquid or vapour. Molecules are chosen to fill series, and some have never been made.", "series": ["Loss of CF3 from M(CF3)3 as a radical, in the gas", "Loss of X from ScX3 as a radical, in the gas", "Loss of CF3 from Sc(CF3)Z2 as a radical, in the gas"], "method": {"program": "The DFT code, in Gaussian basis sets, with all electrons and scalar relativity (X2C).", "structures": "Shapes, conformers and spins were searched with the learned potential OrbMol-v2. The lowest few of each spin were then relaxed in PBE0-D3(BJ), which also gave the harmonic vibrations. That used x2c-TZVPPall on C and H, and the energies' basis on other atoms."}, "no_result": "No intact minimum of Sc(CF3)3 was found: in PBE0-D3(BJ) it rearranged as it relaxed, with 1 C–F bond broken. No intact minimum of Sc(CF3)2 was found: in PBE0-D3(BJ) it rearranged as it relaxed, with 2 C–F bonds broken.", "run_times": ["search over shapes, conformers and spins, with the learned potential OrbMol-v2, 3 runs (4 to 13 atoms): 13 to 67 s each on 4 vCPUs (AMD EPYC).", "PBE0-D3(BJ) relaxations and vibrations, in the DFT code (13 atoms): 174 s on 8 vCPUs (AMD EPYC).", "PBE0-D3(BJ) relaxations and vibrations, in the DFT code, 2 runs (4 to 9 atoms): 25 to 462 s each on 4 vCPUs (AMD EPYC).", "single points in four functionals, with PBE0's charges and bond orders, in the DFT code (4 atoms): 10 s on 4 vCPUs (AMD EPYC)."]}